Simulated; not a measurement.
{"formula": "Y6MnSn2S14", "space_group": "P3", "property": "altermagnetism and spin splitting", "method": {"name": "r²SCAN", "program": "dft", "known_error": "Its classing of a given order agreed with a second analysis for all 137 antiferromagnets in our tests, so it is as sure as the calculated order and structure."}, "notes": ["The values leave out spin–orbit coupling.", "The remaining notes are on the crystal's structure and ground state.", "r²SCAN can choose the wrong magnetic order, or give one to a crystal that really has none."], "caution": "The crystal's structure or ground state is in some doubt; see the notes after the results.", "structure": {"cell": {"a": 9.696, "c": 6.235}, "sites": [["Y", "3d", 0.1541, 0.3581, 0], ["Y", "3d", 0.3632, 0.2098, 0.5124], ["Mn", "1a", 0, 0, 0.328], ["Sn", "1b", "1/3", "2/3", 0.4386], ["Sn", "1c", "2/3", "1/3", 0.9504], ["S", "1b", "1/3", "2/3", 0.8204], ["S", "1c", "2/3", "1/3", 0.3305], ["S", "3d", 0.1105, 0.2503, 0.5842], ["S", "3d", 0.0819, 0.5596, 0.2591], ["S", "3d", 0.2498, 0.1375, 0.1055], ["S", "3d", 0.5199, 0.0817, 0.7702]], "relaxed_in": "r²SCAN", "starting_structure": "a guess, made by putting other elements into a known structure and scaling its cell"}, "values": {"is_altermagnet": false, "largest_spin_moment_within_a_sphere_μB": 4.24}, "ground_state": {"method": "r²SCAN", "program": "dft", "energy_above_hull_meV_per_atom": 29, "magnetic_order": "antiferromagnetic"}, "notes_on_the_results": {"notes": ["In the calculated order, spins are opposed in all of the Mn–Mn pairs at 6.23 Å. The real crystal's pattern can be another.", "It isn't an altermagnet, since a translation takes one spin's atoms to the other's, which makes the two spins' bands the same at every k-point. None of the orders that were searched is one.", "The remaining notes are on the crystal's structure and ground state.", "The crystal's relaxation moved far from the starting structure.", "Without a U, the gap in r²SCAN of a compound with moments on an open d shell can be several times too narrow."]}}